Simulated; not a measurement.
{"property": "local vibrational modes of a defect", "host": "4H-SiC", "formula": "SiC", "defect": "N on a site of C paired with a vacancy of Si", "symbol": "N_C–v_Si", "charge": "-2", "space_group_of_the_host": "P6_3mc", "series": ["Local modes of N on a site of C paired with another defect, in 4H-SiC", "Local modes of N_C–v_Si in 4H-SiC, by charge", "Local modes of N_C–v_Si(-2) across hosts"], "method": "Every value is calculated by DFT, and not measured, in the plane-wave PAW program VASP 6.6.1, and is in the meta-GGA r²SCAN unless it's under another method's name. The cell has 96 sites, on the lattice of r²SCAN in our DFT code, with one mean-value k-point, a cutoff of 500 eV and the PAW files C_GW_new, N_GW_new and Si. Its charge has a uniform background, and its forces no correction for that. Each run began with a rough one in PBEsol, from neutral atoms, whose mismatch in charge can set off a BRMIX warning there. The form and spin that it starts from were the lowest at this charge in HSE06, in a search of many sites, shapes and spins in our DFT code, on an earlier build, in which this charge is stable for some Fermi levels. That leaves out states whose carrier spreads into the host's bands. Such a search misses a lower form in about 4% of cases. r²SCAN relaxed that start, and moved the light atom (N#1) by ±0.02 Å along three axes. The other force constants began as the perfect supercell's in r²SCAN, with guessed springs for new bonds. Those that a local mode needs were then calculated, by further moves along it, until at least 95% of it lay along calculated moves. That analysis is by our own code. To compare methods, the screened hybrid HSE06 and the GGAs PBEsol and RPBE were each set to relax the defect in that cell, and to move one light atom there along its stiffest axis. All keep that one lattice. Each method's own would change its values. There is no dispersion term, spin–orbit coupling, temperature or zero-point expansion of the lattice.", "lab_check": "For modes of heavier atoms, r²SCAN passed a check against 45 measured lines in semiconductors, with none in an oxide. It found no mode for one. Its harmonic values of the rest were 2.0% off on average and 9% at worst, and its changes between defects in one host were 8% off, with the right sign in 269 of the 270 that were over 3%. HSE06 was about 2% off, and PBEsol and RPBE 3 to 4% too low. Over both H and heavier atoms, 45 isotope shifts were 4.6% off. Most of the measured lines were read in abstracts, reviews and tables, and no mode in a gap of the host's bands was among them.", "known_error": "In 95 defects in oxides, nitrides and other crystals with wide gaps, a cell of about twice this size changed local modes by 0.5% on average and 2.6% at most, but for one that relaxed otherwise. A 2×2×2 k-mesh changed those of about 120 defects by 0.2% on average and 3% at most. Harder PAW files at 950 eV changed 115 defects' modes by 0.5% on average and 7% at most. Moving every atom changed three defects' by at most 0.2%. A mode near a band's edge can count as local in one cell and not in another, and one can be missed if it's weakly localised, above all in a gap, or if it lies mostly on a displaced neighbour. Under 1,000 cm⁻¹ HSE06's values, which come from its forces, are now and then rough. ", "definitions": "A local mode here lies outside the perfect crystal's phonon bands (over 1% above their top, or in a gap and 2.5% clear of them), and has at least 30% of its kinetic energy on the light atoms and their neighbours. The defect's other atoms may have modes of their own, which are given apart, and only where they were calculated and lie over 2% above the bands. The point group is that of the atoms within about 3 Å of the defect, to 0.05 Å. Modes that it makes degenerate are given as one, at their mean, since the cell's shape and its k-points can split them, and can lower the point group too. Wavenumbers are harmonic unless they're called anharmonic, and are for each element's commonest isotope. Whether a mode shows in infrared absorption or Raman scattering isn't calculated. A light atom's force constants and own wavenumbers are with every other atom held, along its three principal axes, and aren't lines of a spectrum. Its quartiles are those of the wavenumbers among which its kinetic energy along that axis is shared once all atoms move. Inside the host's bands these are rough, since they rest mostly on the perfect crystal's force constants, and are no sharp lines. A small v is a vacancy.", "structure_in_r²SCAN": {"shape": "One N lies on a 4-fold site of C, with 3 Si at 1.76 to 1.77 Å. A 4-fold site of Si is empty, 2.17 Å from the N.", "point_group": "C1, but within 0.15 Å of Cs", "atoms_Å": {"N#1": "0.000 0.000 0.000", "Si#2": "-1.286 -0.981 0.703", "Si#3": "0.215 -0.121 -1.747", "Si#4": "0.219 1.609 0.696", "C#5": "1.779 -2.982 0.040"}, "largest_force_left_eV/Å": 0.007}, "electrons_in_r²SCAN": {"net_spin_μB": 1, "moments_in_the_atoms'_spheres_μB": {"C#5": 0.37}, "least_gap_within_one_spin_at_the_k_point_eV": 0.49, "energies_of_other_net_spins_above_it_unrelaxed_eV": {"3 μB": 1.79}}, "top_of_the_host's_phonon_bands_in_r²SCAN": "956 cm⁻¹, from the force constants of a perfect cell of 160 sites. Those lack the long-range field of the longest longitudinal optical waves, which may lie higher, or in a gap. Without that field a gap among the optical bands can also close, and a mode in it then isn't listed.", "local_modes": "In r²SCAN none was found about N#1, whose motion is shared among the host's own modes, or only weakly localised.", "light_atoms_in_r²SCAN": [{"atom": "N#1", "neighbours_Å": {"Si#2": 1.764, "Si#3": 1.764, "Si#4": 1.767}, "principal_axes": [{"axis": "0.57 0.79 -0.23", "force_constant_eV/Å²": 30.7, "own_wavenumber_cm⁻¹": 773, "quartiles_cm⁻¹": [770, 820, 870]}, {"axis": "0.18 -0.39 -0.90", "force_constant_eV/Å²": 30.0, "own_wavenumber_cm⁻¹": 763, "quartiles_cm⁻¹": [770, 820, 860]}, {"axis": "0.80 -0.47 0.36", "force_constant_eV/Å²": 10.5, "own_wavenumber_cm⁻¹": 451, "quartiles_cm⁻¹": [350, 430, 520]}]}], "own_wavenumber_of_N#1_along_its_stiffest_axis": {"by_method_cm⁻¹": {"r²SCAN": 773, "HSE06": 781, "PBEsol": 758, "RPBE": 758}, "methods'_range_as_%_of_their_mean": 3.0}, "bonds_by_method_Å": {"mean from N#1 to Si#2, Si#3 and Si#4": {"r²SCAN": 1.765, "HSE06": 1.763, "PBEsol": 1.769, "RPBE": 1.772}}, "host_crystal": {"primitive_cell_Å": ["3.0779 0.0000 0.0000", "-1.5390 2.6655 0.0000", "0.0000 0.0000 10.0772"], "supercell_matrices": {"96 sites": [[4, 2, 0], [-2, 2, 0], [1, 2, 1]]}}, "run_times": ["r²SCAN relaxation, force constants and local modes, in VASP, in the small cell (95 atoms): 978 s on 16 vCPUs (AMD EPYC).", "HSE06 relaxation and displacements, in VASP, in the small cell (95 atoms): 1,340 s on 32 vCPUs (Intel Xeon).", "PBEsol relaxation and displacements, in VASP, in the small cell (95 atoms): 340 s on 16 vCPUs (AMD EPYC).", "RPBE relaxation and displacements, in VASP, in the small cell (95 atoms): 541 s on 16 vCPUs (AMD EPYC).", "r²SCAN single point at another spin, in VASP, in the small cell (95 atoms): 88 s on 16 vCPUs (AMD EPYC)."]}